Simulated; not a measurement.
{"material": "P2₁ HfZrO₄(001) [ferroelectric hafnia (100)] on P-3m1 SbTe(0001)", "family": "junctions of semiconductors and insulators", "design": {"substrate": "SbTe", "film": "HfZrO4 P2_1", "fit": 1}, "method": "Our DFT code. r²SCAN+rVV10 with PAW at 480 eV and a dipole correction, on two stoichiometric slabs that meet at one interface, in vacuum. A metal's slab is about 12 Å thick, and another's about 18 to 22 Å, or less in the densest crystals. The learned potential PET-MAD, with D3, thins the strained film, relaxes each slab's far face, and searches the placings of a few stored endings. It moves a magnetic metal, and some other magnets, only as a whole, and those thin as a usual metal does. For up to three pairs of endings, DFT then relaxes up to 6 Å on each side of the interface, with the rest of the film rigid, and the same atoms of each slab alone. The values are those of the pair with the highest work of separation less the cost of its two cuts, which is the potential's less what the bare slabs gain in DFT. Band edges are the unstrained bulk crystals' in HSE06, plus spin–orbit shifts from r²SCAN in VASP where an element is as heavy as Cu (in a magnet, only with Se, Br, Te or I). They are lined up by the atoms' potentials in each slab's middle, and followed to the interface along any field there. Where a metal's carriers enter r²SCAN's own bands, they are read just behind the relaxed atoms. The crystals were relaxed once beforehand in VASP's r²SCAN+rVV10, and PET-MAD ranked their faces.", "check_against_measurements": {"summary": "The valence offsets were compared with published measurements on 103 pairs, whatever face was measured, and the conduction offsets on 40, many of them derived from measured gaps. They were 0.91 and 0.93 eV off (root mean square). Half of the valence offsets were within 0.38 eV, but 19 missed by over 1 eV, and the worst by 3.9 eV. Sorted afterwards, those with a face that is said to be made neutral by a partly filled plane, or with a warning of a field, did no better than predicting no change, and those with a gap of over 6 eV were about 1.2 eV off. The work and the dipole are unchecked. About a fifth of the library was added after this comparison: most of its magnets, ordered alloys and semimetals, every crystal of over 24 atoms, and those with Pr, Nd or a noble gas.", "properties": {"valence offset": {"bar": "missed, with a mean error in a change of 0.92 eV, against a bar of 0.35 and 1.76 for predicting no change", "least_change_taken_as_resolved": "0.95 eV"}, "conduction offset": {"bar": "missed, with a mean error in a change of 0.70 eV, against a bar of 0.35 and 1.42 for predicting no change", "least_change_taken_as_resolved": "0.95 eV"}}}, "no_result": "The band edges of bulk SbTe couldn't be calculated, so no DFT was run on the interface. The electrons did not reach self-consistency.", "run_times": ["r²SCAN+rVV10 potentials and edges of a bulk crystal in our DFT code, 2 runs (12 atoms): 6 to 9 s each on 16 vCPUs (AMD EPYC).", "HSE06 band edges of a bulk crystal in our DFT code, 2 runs (12 atoms): 15 to 38 s each on 16 vCPUs (AMD EPYC, Intel Xeon).", "structure search with the learned potential PET-MAD and D3 (204 atoms): 550 s on 16 vCPUs (AMD EPYC)."]}